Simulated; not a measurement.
{"formula": "AtCl3", "space_group": "Cmc2_1", "property": "effective masses", "method": {"name": "r²SCAN+rVV10 without spin–orbit coupling or phonons, as the bare bands' conductivity masses, averaged over each edge's carriers at 300 K", "program": "The DFT code and BoltzTraP2 26.3.1", "known_error": "In our tests against HSE06 with spin–orbit coupling, r²SCAN's mean masses were 8% off for the electrons of 12 semiconductors and 13% off for the holes of nine, which were mostly too light."}, "notes": ["A carrier's mass is the harmonic mean over directions.", "The distance to the next band is the least at one k-point, among the states within 0.1 eV of the edge.", "Spin–orbit coupling on its heavy atoms can change the masses markedly.", "Coordinates of k are in the reciprocal axes of the conventional cell.", "The remaining notes are on the crystal's structure and ground state.", "Nearly all the compounds of At from which the hull is built are copies of like elements' compounds, so a missing competing phase is likelier than usual.", "Spin–orbit coupling, left out unless a result names it, is strong in At. In our r²SCAN tests it raised four astatides' formation energies by 0.2 eV per At atom, lowered KAtF₄'s by as much, and narrowed the astatides' gaps by up to 0.9 eV.", "The gap of a halide in r²SCAN+rVV10 is typically 25 to 35% too narrow, by our tests."], "structure": {"cell": {"a": 6.51, "b": 9.624, "c": 7.828}, "sites": [["At", "4a", 0, 0.1662, 0], ["Cl", "4a", 0, 0.0889, 0.3413], ["Cl", "4a", 0, 0.2672, 0.7112], ["Cl", "4a", 0, 0.4017, 0.1281]], "relaxed_in": "r²SCAN+rVV10", "starting_structure": "a guess, made by putting other elements into another crystal's structure, with its cell estimated from like compounds, by learned potentials and a fit to DFT's volumes"}, "values": {"electron_mass_mₑ": 1.6, "electron_masses_by_direction_mₑ": {"along b": 1.2, "along c": 1.2, "along a": 6.8}, "electron_density_of_states_mass_mₑ": 3.2, "effective_density_of_conduction_states_at_300_K_per_cm3": 1.4e+20, "conduction_bottom_at": "zone-boundary point k = (0, 1, 0)", "distance_to_the_next_conduction_band_eV": 0.0, "hole_mass_mₑ": 1.2, "hole_masses_by_direction_mₑ": {"along c": 0.86, "along a": 1.1, "along b": 2.1}, "hole_density_of_states_mass_mₑ": 1.2, "effective_density_of_valence_states_at_300_K_per_cm3": 3.3e+19, "valence_top_at": "zone-boundary point k = (0, 1, 0)", "distance_to_the_next_valence_band_eV": 0.81}, "ground_state": {"method": "r²SCAN+rVV10", "program": "dft", "energy_above_hull_meV_per_atom": 24, "magnetic_order": "none"}, "notes_on_the_results": {"notes": ["The remaining notes are on the crystal's structure and ground state.", "The crystal lies 24 meV per atom above another structure of this formula, one built by analogy with a form of ICl₃, in space group P-1, made of separate At₂Cl₆ molecules."]}, "run_times": {"this_property": ["r²SCAN+rVV10 single point with band energies (8 atoms, 48 k-points, bands at 52 k-points): 19 s on 4 vCPUs (AMD EPYC).", "r²SCAN+rVV10 single point with band energies, 5 runs (8 atoms, 48 k-points): from 22 s (bands at 277 k-points) to 34 s (bands at 320 k-points) on 16 vCPUs, summing to 2.2 min.", "BoltzTraP2, band interpolation and Boltzmann transport (8 atoms, 3 bands, 695 irreducible k-points): 20 s on 4 vCPUs (AMD EPYC).", "Together these used 38 vCPU-minutes."]}}